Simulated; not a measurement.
{"series": "Pairs of an interstitial N with a defect on a site of Hf in monoclinic HfO2, at the charge 0", "what_changes": "the partner", "about": "These values are gathered from the members' own records, and the series may have further members that aren't given here. A pair of members is compared in the methods that have both. The methods disagree on it if two put it in opposite orders, each by more than any stated margin, and it's otherwise too close to tell if one is within that margin. Signs are counted likewise. A percentage is null where the mean size is within the margin. Agreement between methods doesn't show that they're right.", "quantities": [{"quantity": "the relaxation volume, in Å³", "methods_and_checks": ["Plane-wave PAW DFT, from supercells' stresses, with each method on its own lattice. Against measurements, and as a share of their mean size, HSE06 missed the volumes of 12 dopants in Si, Ge, GaAs and diamond by 20% on average, the pressure shifts of 16 levels in Si, Ge, GaAs and InP by 19%, and the traceless dipoles of 6 defects in Si and diamond by 26%, with every clear sign right. Most of those levels' shifts are largely the band's own. No other host was checked, and so no oxide or nitride."], "members": [{"member": "Nb on a site of Hf", "HSE06": 3.3, "DD-r²SCAN": 5.0, "r²SCAN": 5.4}, {"member": "Sn on a site of Hf", "HSE06": 2.5, "DD-r²SCAN": 1.2, "r²SCAN": 2.0}, {"member": "Ta on a site of Hf", "HSE06": 3.3, "DD-r²SCAN": 4.9, "r²SCAN": 5.1}], "agreement": {"margin": 0.7, "all methods": {"on_each_member's_sign": {"agree": 3, "disagree": 0}, "on_each_pair's_order": {"agree": 2, "disagree": 0, "too_close_to_tell": 1}}, "DD-r²SCAN against HSE06": {"on_each_member's_sign": {"agree": 3, "disagree": 0}, "on_each_pair's_order": {"agree": 2, "disagree": 0, "too_close_to_tell": 1}, "mean_difference": 0.667, "mean_absolute_difference_as_percent_of_the_mean_size": 50.5, "mean_absolute_difference_in_changes_between_members_as_percent_of_their_mean_size": null}, "r²SCAN against HSE06": {"on_each_member's_sign": {"agree": 3, "disagree": 0}, "on_each_pair's_order": {"agree": 2, "disagree": 0, "too_close_to_tell": 1}, "mean_difference": 1.13, "mean_absolute_difference_as_percent_of_the_mean_size": 48.4, "mean_absolute_difference_in_changes_between_members_as_percent_of_their_mean_size": null}}}]}